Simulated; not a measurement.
{"material": "R-3m Sb(0001) on F-43m GaSb(111)A", "family": "metals on semiconductors and insulators", "design": {"substrate": "GaSb", "film": "Sb", "fit": 1}, "method": "One abrupt interface between two stoichiometric slabs in vacuum, at 0 K, with the film strained to the substrate. Indices are on the axes of each space group's standard setting. Each crystal was relaxed beforehand in r²SCAN+rVV10 in VASP. The learned potential PET-MAD ranked its faces and endings, and with D3 chose the arrangement, and but for magnetic metals and some other magnets set the film's thinning and inner displacements and each slab's far face, which DFT holds as they are. r²SCAN+rVV10 in our DFT code (PAW, 480 eV, dipole correction) relaxed up to 6 Å on each side of the interface, and the same atoms of each slab alone, for up to three pairs of endings. The values are those of the pair with the highest work of separation less the cost of its two cuts, which is the potential's less what the bare slabs gain in DFT. Band edges are those of the unstrained bulk crystals in HSE06, plus any spin–orbit shift from r²SCAN in VASP, lined up by the atoms' potentials in each slab's middle, and followed to the interface along any field there.", "check_against_measurements": {"summary": "The barriers were compared with published measurements on 249 pairs, whatever face was measured and with a pair's two barriers related by its measured gap, and were 0.45 eV off for electrons and 0.53 for holes (root mean square), with the largest misses on wide gaps. Their differences between two substrates under one metal beat predicting none, though for electrons only narrowly without the gaps of over 5 eV, but those between two metals on one substrate didn't: they were 0.44 eV off against 0.38, though 70% of those measured at 0.2 eV or more had the right sign. The works were compared with those of 62 pairs, mostly from liquid drops on ceramics or glass and then raised by 28% (the median by which the solid metals' calculated surface energies exceed their liquids' measured surface tensions), and were 0.76 J/m² too high on average, most of all on nitrides, SiC and diamond, and their differences were worse than predicting none (1.04 against 0.54 J/m²). The dipole is unchecked. Where two metals' barriers were calculated to differ by 0.65 eV or more, the measured difference was typically a third of that, so a ranking of metals is the calculation's, and may not hold in real contacts. The 25 electron barriers that were calculated at 0.6 eV or less, with 1.5 eV or more for holes, were 0.5 eV too low on average. About a fifth of the library was added after this comparison: most of its magnets, ordered alloys and semimetals, every crystal of over 24 atoms, and those with Pr, Nd or a noble gas. Eleven electron barriers with those metals, seven of them Cr's, were then 0.77 eV off, or 0.43 without Cr on BN, which was 2.2 eV too low. Three more were stopped unfinished.", "properties": {"electron barrier": {"bar": "missed, with an error in a change of substrate of 0.63 eV, against a bar of 0.40 and 1.31 for predicting no change", "least_change_taken_as_resolved": "0.65 eV"}, "hole barrier": {"bar": "missed, with an error in a change of substrate of 0.80 eV, against a bar of 0.40 and 1.71 for predicting no change", "least_change_taken_as_resolved": "0.8 eV"}}, "failed": {"a barrier's change between two metals on one substrate": "an error of 0.44 eV, against a bar of 0.40 and 0.38 for predicting no change", "work of separation": "an error in a change of 1.04 J/m², against a bar of 0.45 and 0.54 for predicting no change"}}, "known_limit": "Against measurements of liquid metals on crystals with a gap, this method's works of separation did worse than predicting no change. They are those of ideal, clean faces, and can be many times the measured ones, above all on diamond, SiC and nitrides. Our DFT code often warns that a k-mesh, which is shifted off Γ, lacks the crystal's symmetry. For 107 bulk crystals with that warning, the HSE06 gaps were within 0.1 eV of VASP's. Its effect on the slabs is untested.", "warnings": ["Nothing tests how far the two crystals would react in time, or whether this interface could be grown. Other faces, endings or oxygen contents can give very different values."], "caution": "Some of these results are doubtful; see the notes after them.", "substrate": {"formula": "GaSb", "space_group": "F-43m", "lattice_lengths_A": [6.11, 6.11, 6.11], "face": "(111)A", "cells_in_the_ending": 4, "outer_planes_before_relaxing": "Ga₃, Sb₄ at 0.9 Å", "on_the_relaxed_bare_face": "each element's outermost atom lies at a depth of 0.0 Å for Ga and 0.0 Å for Sb", "hse06_gap_eV": 0.61, "r2scan_rvv10_gap_without_spin_orbit_coupling_eV": 0.49, "spin_orbit_coupling_included": true, "bare_ionisation_energy_eV": 4.17, "bare_electron_affinity_eV": 3.56}, "film": {"formula": "Sb", "space_group": "R-3m", "lattice_lengths_A": [4.33, 4.33, 11.337], "face": "(0001)", "cells_in_the_ending": 1, "outer_planes_before_relaxing": "Sb, Sb at 1.5 Å", "note": "The lattice lengths are the unstrained crystal's, and the bare levels the strained film's.", "bare_work_function_eV": 4.23}, "fit": "4 cells of Sb(0001) on 4 of GaSb(111)A, with [2-1-10] along [10-1], in 64.7 Å² and 88 atoms; the film is strained by −0.2% and −0.2% in the plane and +0.3% along its normal", "values": {"electron_barrier_eV": 0.66, "hole_barrier_eV": -0.04, "work_of_separation_J_per_m2": 0.61, "shortest_distance_across_A": 2.75, "interface_dipole_eV": 0.02}, "standard_errors": {"electron_barrier_eV": 0.2, "hole_barrier_eV": 0.2, "interface_dipole_eV": 0.2}, "definitions": {"electron_barrier_eV": "The substrate's conduction edge less the Fermi level.", "hole_barrier_eV": "The Fermi level less the substrate's valence edge.", "work_of_separation_J_per_m2": "The energy to part the interface into two relaxed slabs, with the film still strained.", "shortest_distance_across_A": "The shortest distance between an atom of the substrate and one of the film.", "interface_dipole_eV": "How far joining raises the film's levels against the substrate's, from where a common vacuum level puts them.", "standard_errors": "Rough allowances for tied endings, a field in a slab, charge in r²SCAN's bands or a semimetal's gap on the k-mesh. They aren't statistical, and leave out the method's own error."}, "search": ["the learned potential PET-MAD, with D3's dispersion, relaxed 32 placings of 2 pairs of endings, and has a work of separation of 0.73 J/m² for this one", "GaSb(111)A is made neutral by a partly filled outer plane, and ends, before relaxing and in 4 cells of its face, in Ga₃, Sb₄ at 0.9 Å", "Sb ends, before relaxing and in one cell of its face, in Sb, Sb at 1.5 Å"], "other_endings": ["in the same DFT with GaSb ending in Sb, Ga₄ at 2.6 Å, which ranks 0.19 J/m² behind: electron barrier 0.53 eV, hole barrier 0.09 eV, dipole −0.31 eV and work of separation 0.55 J/m², with a bare ionisation energy of 4.63 eV for GaSb and Sb–Sb nearest across (its joined cell's furthest atom, of Sb, moved 2.31 Å; less sure, for a rearranged joined cell and a rearranged bare slab)"], "bonding": "shortest distance across 2.75 Å (Sb–Ga, the film's atom first); contacts within 1.17 times their covalent radii and 0.7 Å of both atoms' shortest: Sb–Ga 4.6 per nm² at 2.75–2.76 Å", "structure": {"cell_A": [[8.64, 0.0, 0.0], [-4.32, 7.483, 0.0], [0.0, 0.0, 51.84]], "symbols": "Ga Sb Sb Sb Sb Ga Ga Ga Ga Sb Sb Sb Sb Ga Ga Ga Ga Sb Sb Sb Sb Ga Ga Ga Ga Sb Sb Sb Sb Ga Ga Ga Ga Sb Sb Sb Sb Ga Ga Ga Ga Sb Sb Sb Sb Ga Ga Ga Ga Sb Sb Sb Sb Ga Ga Ga Sb Sb Sb Sb Sb Sb Sb Sb Sb Sb Sb Sb Sb Sb Sb Sb Sb Sb Sb Sb Sb Sb Sb Sb Sb Sb Sb Sb Sb Sb Sb Sb", "substrate_atoms": 56, "positions_from_the_learned_potential_A": [[6.5, 1.23, 6.66], [2.17, 6.34, 8.05], [4.43, 2.43, 8.04], [-2.15, 6.23, 7.78], [-0.08, 2.44, 8.05], [-4.19, 7.41, 8.97], [-2.15, 3.88, 8.97], [-0.11, 7.41, 8.97], [2.17, 3.74, 8.62], [-4.31, 7.48, 11.61], [-2.16, 3.75, 11.61], [-0.01, 7.48, 11.6], [2.16, 3.74, 11.43], [2.16, 1.25, 12.44], [-0.0, 4.99, 12.44], [6.48, 1.25, 12.44], [4.32, 4.99, 12.44], [2.16, 1.25, 15.09], [-0.0, 4.99, 15.09], [6.48, 1.25, 15.09], [4.32, 4.99, 15.09], [4.32, 2.49, 15.97], [2.16, 6.24, 15.97], [0.0, 2.49, 15.97], [-2.16, 6.24, 15.97], [4.32, 2.49, 18.61], [2.16, 6.24, 18.61], [0.0, 2.49, 18.61], [-2.16, 6.24, 18.61], [-2.16, 3.74, 19.5], [-0.0, 0.0, 19.5], [2.16, 3.74, 19.5], [4.32, 0.0, 19.5], [-2.16, 3.74, 22.14], [-0.0, 0.0, 22.14], [2.16, 3.74, 22.14], [4.32, 0.0, 22.14], [-0.0, 4.99, 23.02], [2.16, 1.25, 23.02], [4.32, 4.99, 23.02], [6.48, 1.25, 23.02], [-0.01, 4.99, 25.69], [2.15, 1.24, 25.65], [4.31, 5.0, 25.65], [6.48, 1.24, 25.65], [2.16, 6.24, 26.58], [4.31, 2.5, 26.49], [-2.18, 6.25, 26.58], [-0.01, 2.49, 26.58], [2.39, 6.38, 29.23], [4.31, 2.49, 29.13], [-2.43, 6.38, 29.22], [-0.01, 2.21, 29.22], [-2.05, 3.81, 29.63], [-0.02, 7.34, 29.63], [2.02, 3.81, 29.63], [6.46, 1.25, 45.18], [8.62, 0.0, 43.67], [-0.02, 2.5, 41.35], [2.14, 1.25, 39.85], [4.3, 7.48, 37.58], [-0.01, 2.49, 36.09], [6.55, 1.2, 33.73], [4.3, 7.48, 31.97], [-0.02, 4.99, 45.18], [2.14, 3.74, 43.67], [2.14, 6.24, 41.35], [4.3, 4.99, 39.85], [2.14, 3.74, 37.58], [2.15, 6.24, 36.09], [-0.01, 4.99, 33.8], [2.16, 3.73, 32.37], [2.14, 1.25, 45.18], [4.3, 0.0, 43.67], [4.3, 2.5, 41.35], [6.46, 1.25, 39.85], [-0.02, 7.48, 37.58], [4.3, 2.49, 36.06], [2.06, 1.19, 33.73], [4.3, 0.01, 32.37], [4.3, 4.99, 45.18], [6.46, 3.74, 43.67], [-2.18, 6.24, 41.35], [-0.02, 4.99, 39.85], [6.46, 3.74, 37.58], [-2.18, 6.24, 36.09], [4.31, 5.09, 33.73], [6.46, 3.74, 32.37]], "relaxed_positions_A": [[6.5, 1.23, 6.66], [2.17, 6.34, 8.05], [4.43, 2.43, 8.04], [-2.15, 6.23, 7.78], [-0.08, 2.44, 8.05], [-4.19, 7.41, 8.97], [-2.15, 3.88, 8.97], [-0.11, 7.41, 8.97], [2.17, 3.74, 8.62], [-4.31, 7.48, 11.61], [-2.16, 3.75, 11.61], [-0.01, 7.48, 11.6], [2.16, 3.74, 11.43], [2.16, 1.25, 12.44], [0.0, 4.99, 12.44], [6.48, 1.25, 12.44], [4.32, 4.99, 12.44], [2.16, 1.25, 15.09], [0.0, 4.99, 15.09], [6.48, 1.25, 15.09], [4.32, 4.99, 15.09], [4.32, 2.49, 15.97], [2.16, 6.24, 15.97], [0.0, 2.49, 15.97], [-2.16, 6.24, 15.97], [4.32, 2.49, 18.61], [2.16, 6.24, 18.61], [0.0, 2.49, 18.61], [-2.16, 6.24, 18.61], [-2.16, 3.74, 19.5], [0.0, 0.0, 19.5], [2.16, 3.74, 19.5], [4.32, 0.0, 19.5], [-2.16, 3.74, 22.14], [0.0, 0.0, 22.14], [2.16, 3.74, 22.14], [4.32, 0.0, 22.14], [0.0, 4.99, 23.02], [2.16, 1.25, 23.02], [4.32, 4.99, 23.02], [6.48, 1.25, 23.02], [-0.01, 4.99, 25.71], [2.15, 1.25, 25.66], [4.31, 5.0, 25.66], [6.49, 1.24, 25.66], [2.17, 6.24, 26.58], [4.32, 2.49, 26.5], [-2.19, 6.25, 26.58], [-0.0, 2.48, 26.58], [2.41, 6.36, 29.25], [4.33, 2.48, 29.16], [-2.46, 6.41, 29.24], [0.01, 2.21, 29.25], [-2.04, 3.83, 29.62], [-0.02, 7.32, 29.62], [2.05, 3.8, 29.64], [6.43, 1.27, 45.15], [8.59, 0.03, 43.64], [-0.05, 2.52, 41.32], [2.11, 1.27, 39.82], [4.27, 7.5, 37.55], [-0.03, 2.51, 36.05], [6.55, 1.2, 33.73], [4.28, 7.5, 31.87], [-0.05, 5.01, 45.15], [2.11, 3.77, 43.64], [2.11, 6.26, 41.32], [4.27, 5.01, 39.82], [2.11, 3.76, 37.55], [2.12, 6.24, 36.05], [-0.03, 5.0, 33.83], [2.16, 3.73, 32.39], [2.11, 1.27, 45.15], [4.27, 0.03, 43.64], [4.27, 2.52, 41.32], [6.43, 1.27, 39.82], [-0.05, 7.5, 37.55], [4.29, 2.51, 35.99], [2.02, 1.18, 33.72], [4.31, 0.02, 32.37], [4.27, 5.01, 45.15], [6.43, 3.77, 43.64], [-2.21, 6.26, 41.32], [-0.05, 5.01, 39.82], [6.43, 3.76, 37.55], [-2.2, 6.25, 36.05], [4.3, 5.13, 33.72], [6.45, 3.73, 32.37]], "largest_force_eV_per_A": 0.022}, "notes_on_the_results": {"warnings": ["Alone, the slab of GaSb carries a field, by which its bare levels were moved 0.13 eV.", "Alone, the slab of GaSb has states deep in its gap, as a face that isn't fully reconstructed does. Its bare levels, the dipole and the work may therefore be far from a real surface's, and so may the line-up where the crystals hardly bond.", "The Fermi level has reached r²SCAN's own valence band, whose carriers hold it back, so the barriers are less sure. The edges are read just behind the relaxed atoms.", "A negative barrier's size isn't reliable, since the edges were corrected after the charge had settled, and the k-mesh misses the band's extremum. It means that there is little or no barrier, and that the other is about the gap.", "Sb has few states at its Fermi level, which its faces, strain or doping can therefore move, and it's calculated without spin–orbit coupling."]}, "run_times": ["structure search with the learned potential PET-MAD and D3 (88 atoms): 196 s on 16 vCPUs (AMD EPYC).", "r²SCAN+rVV10 potentials and edges of a bulk crystal in our DFT code (2 atoms): 4 s on 16 vCPUs (AMD EPYC).", "HSE06 band edges of a bulk crystal in our DFT code (2 atoms): 8 s on 16 vCPUs (AMD EPYC).", "r²SCAN+rVV10 relaxation of a slab in our DFT code, 5 runs (32 to 88 atoms): 46 to 216 s each on 16 vCPUs (AMD EPYC, Intel Xeon).", "r²SCAN+rVV10 single point of a slab in our DFT code, 2 runs (88 atoms): 266 to 331 s each on 60 vCPUs (AMD EPYC, Intel Xeon).", "r²SCAN+rVV10 single point of a slab in our DFT code, 3 runs (32 to 56 atoms): 147 to 700 s each on 16 vCPUs (Intel Xeon)."]}